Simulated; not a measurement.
{"material": "Fm-3m Cu(111) on Cmcm Ca₃VN₃(010)", "family": "metals on semiconductors and insulators", "design": {"substrate": "Ca3VN3", "film": "Cu", "fit": 1}, "method": "One abrupt interface between two stoichiometric slabs in vacuum, at 0 K, with the film strained to the substrate. Indices are on the axes of each space group's standard setting. Each crystal was relaxed beforehand in r²SCAN+rVV10 in VASP. The learned potential PET-MAD ranked its faces and endings, and with D3 chose the arrangement, and but for magnetic metals and some other magnets set the film's thinning and inner displacements and each slab's far face, which DFT holds as they are. r²SCAN+rVV10 in our DFT code (PAW, 480 eV, dipole correction) relaxed up to 6 Å on each side of the interface, and the same atoms of each slab alone, for up to three pairs of endings. The values are those of the pair with the highest work of separation less the cost of its two cuts, which is the potential's less what the bare slabs gain in DFT. Band edges are those of the unstrained bulk crystals in HSE06, plus any spin–orbit shift from r²SCAN in VASP, lined up by the atoms' potentials in each slab's middle, and followed to the interface along any field there.", "check_against_measurements": {"summary": "The barriers were compared with published measurements on 249 pairs, whatever face was measured and with a pair's two barriers related by its measured gap, and were 0.45 eV off for electrons and 0.53 for holes (root mean square), with the largest misses on wide gaps. Their differences between two substrates under one metal beat predicting none, though for electrons only narrowly without the gaps of over 5 eV, but those between two metals on one substrate didn't: they were 0.44 eV off against 0.38, though 70% of those measured at 0.2 eV or more had the right sign. The works were compared with those of 62 pairs, mostly from liquid drops on ceramics or glass and then raised by 28% (the median by which the solid metals' calculated surface energies exceed their liquids' measured surface tensions), and were 0.76 J/m² too high on average, most of all on nitrides, SiC and diamond, and their differences were worse than predicting none (1.04 against 0.54 J/m²). The dipole is unchecked. Where two metals' barriers were calculated to differ by 0.65 eV or more, the measured difference was typically a third of that, so a ranking of metals is the calculation's, and may not hold in real contacts. The 25 electron barriers that were calculated at 0.6 eV or less, with 1.5 eV or more for holes, were 0.5 eV too low on average. About a fifth of the library was added after this comparison: most of its magnets, ordered alloys and semimetals, every crystal of over 24 atoms, and those with Pr, Nd or a noble gas. Eleven electron barriers with those metals, seven of them Cr's, were then 0.77 eV off, or 0.43 without Cr on BN, which was 2.2 eV too low. Three more were stopped unfinished.", "properties": {"electron barrier": {"bar": "missed, with an error in a change of substrate of 0.63 eV, against a bar of 0.40 and 1.31 for predicting no change", "least_change_taken_as_resolved": "0.65 eV"}, "hole barrier": {"bar": "missed, with an error in a change of substrate of 0.80 eV, against a bar of 0.40 and 1.71 for predicting no change", "least_change_taken_as_resolved": "0.8 eV"}}, "failed": {"a barrier's change between two metals on one substrate": "an error of 0.44 eV, against a bar of 0.40 and 0.38 for predicting no change", "work of separation": "an error in a change of 1.04 J/m², against a bar of 0.45 and 0.54 for predicting no change"}}, "warnings": ["Nothing tests how far the two crystals would react in time, or whether this interface could be grown. Other faces, endings or oxygen contents can give very different values."], "caution": "Some of these results are doubtful; see the notes after them.", "substrate": {"formula": "Ca3VN3", "space_group": "Cmcm", "lattice_lengths_A": [8.495, 10.317, 5.046], "face": "(010)", "cells_in_the_ending": 1, "outer_planes_before_relaxing": "Ca₃N₃, V at 0.9 Å, V at 2.0 Å, Ca₃N₃ at 2.8 Å", "on_the_relaxed_bare_face": "each element's outermost atom lies at a depth of 0.0 Å for Ca, 0.3 Å for N and 1.0 Å for V", "hse06_gap_eV": 1.91, "r2scan_rvv10_gap_without_spin_orbit_coupling_eV": 1.05, "spin_orbit_coupling_included": false, "bare_ionisation_energy_eV": 2.88, "bare_electron_affinity_eV": 0.97}, "film": {"formula": "Cu", "space_group": "Fm-3m", "lattice_lengths_A": [3.569, 3.569, 3.569], "face": "(111)", "cells_in_the_ending": 1, "outer_planes_before_relaxing": "Cu, Cu at 2.1 Å", "note": "The lattice lengths are the unstrained crystal's, and the bare levels the strained film's.", "bare_work_function_eV": 5.01}, "fit": "8 cells of Cu(111) on 1 of Ca₃VN₃(010), with [10-1] along [001], in 42.9 Å² and 118 atoms; the film is strained by +0.0% and −2.8% in the plane and +1.0% along its normal", "values": {"electron_barrier_eV": 1.21, "hole_barrier_eV": 0.7, "work_of_separation_J_per_m2": 1.25, "shortest_distance_across_A": 2.08, "interface_dipole_eV": 2.83}, "standard_errors": {}, "definitions": {"electron_barrier_eV": "The substrate's conduction edge less the Fermi level.", "hole_barrier_eV": "The Fermi level less the substrate's valence edge.", "work_of_separation_J_per_m2": "The energy to part the interface into two relaxed slabs, with the film still strained.", "shortest_distance_across_A": "The shortest distance between an atom of the substrate and one of the film.", "interface_dipole_eV": "How far joining raises the film's levels against the substrate's, from where a common vacuum level puts them."}, "search": ["the learned potential PET-MAD, with D3's dispersion, relaxed 32 placings, and has a work of separation of 1.51 J/m² for this one", "Ca₃VN₃ ends, before relaxing and in one cell of its face, in Ca₃N₃, V at 0.9 Å, V at 2.0 Å, Ca₃N₃ at 2.8 Å"], "other_endings": [], "bonding": "shortest distance across 2.08 Å (Cu–N, the film's atom first); contacts within 1.17 times their covalent radii and 0.7 Å of both atoms' shortest: Cu–N 4.7 per nm² at 2.08–2.09 Å, Cu–Ca 18.7 per nm² at 2.76–3.43 Å", "structure": {"cell_A": [[5.046, 0.0, 0.0], [0.0, 8.495, 0.0], [0.0, 0.0, 50.4]], "symbols": "Ca Ca Ca N N N V V N N N Ca Ca Ca Ca Ca Ca N N N V V N N N Ca Ca Ca Ca Ca Ca N N N V V N N N Ca Ca Ca Ca Ca Ca N N N V V N N N Ca Ca Ca Ca Ca Ca N N N V V N N N Ca Ca Ca Cu Cu Cu Cu Cu Cu Cu Cu Cu Cu Cu Cu Cu Cu Cu Cu Cu Cu Cu Cu Cu Cu Cu Cu Cu Cu Cu Cu Cu Cu Cu Cu Cu Cu Cu Cu Cu Cu Cu Cu Cu Cu Cu Cu Cu Cu Cu Cu", "substrate_atoms": 70, "positions_from_the_learned_potential_A": [[1.26, 4.25, 7.07], [3.78, 1.92, 7.36], [3.79, 6.57, 7.36], [1.25, 6.8, 7.44], [1.26, 1.68, 7.44], [3.78, 4.24, 7.43], [1.27, 8.49, 8.09], [3.79, 4.24, 9.21], [1.26, 8.49, 9.9], [3.78, 5.91, 9.92], [3.78, 2.59, 9.92], [1.26, 2.42, 9.99], [1.26, 6.07, 9.99], [3.79, 8.49, 10.08], [1.26, 0.0, 12.29], [3.78, 6.06, 12.37], [3.78, 2.43, 12.37], [1.26, 2.6, 12.46], [1.26, 5.89, 12.46], [3.78, 0.0, 12.48], [1.26, 4.25, 13.21], [3.78, 0.0, 14.3], [1.26, 4.25, 15.02], [3.78, 1.64, 15.05], [3.78, 6.85, 15.05], [1.26, 6.68, 15.14], [1.26, 1.82, 15.14], [3.78, 4.25, 15.21], [1.26, 4.25, 17.45], [3.78, 1.82, 17.52], [3.78, 6.68, 17.52], [1.26, 6.85, 17.62], [1.26, 1.64, 17.62], [3.78, 4.25, 17.64], [1.26, 0.0, 18.37], [3.78, 4.25, 19.46], [1.26, 0.0, 20.18], [3.78, 5.89, 20.21], [3.78, 2.6, 20.21], [1.26, 2.43, 20.3], [1.26, 6.06, 20.3], [3.78, 0.0, 20.37], [1.26, 0.0, 22.61], [3.78, 6.06, 22.68], [3.78, 2.43, 22.68], [1.26, 2.6, 22.77], [1.26, 5.89, 22.77], [3.78, 0.0, 22.8], [1.26, 4.25, 23.53], [3.78, 0.0, 24.61], [1.26, 4.25, 25.34], [3.78, 1.64, 25.37], [3.78, 6.85, 25.37], [1.26, 6.68, 25.46], [1.26, 1.82, 25.46], [3.78, 4.25, 25.53], [1.26, 4.25, 27.78], [3.79, 1.86, 27.83], [3.79, 6.65, 27.82], [1.26, 6.8, 27.83], [1.26, 1.71, 27.84], [3.78, 4.25, 28.03], [1.27, 0.0, 28.48], [3.79, 4.25, 29.85], [1.25, 0.0, 30.2], [3.78, 5.94, 30.52], [3.79, 2.56, 30.51], [1.26, 2.29, 30.54], [1.26, 6.21, 30.54], [3.78, 0.0, 30.62], [1.26, 7.7, 43.33], [0.0, 7.01, 41.28], [0.01, 8.45, 39.23], [1.27, 7.76, 37.19], [5.01, 7.09, 35.15], [0.01, 0.01, 33.15], [0.0, 5.57, 43.33], [3.79, 4.88, 41.28], [3.79, 6.32, 39.23], [5.05, 5.64, 37.16], [3.79, 4.99, 35.0], [3.78, 6.32, 32.59], [3.79, 7.7, 43.33], [2.53, 7.01, 41.28], [2.53, 8.45, 39.23], [3.79, 7.78, 37.18], [2.56, 7.09, 35.15], [2.52, 0.01, 33.15], [2.53, 5.57, 43.33], [1.26, 4.88, 41.28], [1.27, 6.32, 39.23], [2.54, 5.64, 37.17], [1.27, 4.93, 35.15], [1.26, 6.4, 33.26], [1.26, 3.45, 43.33], [0.0, 2.76, 41.28], [0.01, 4.2, 39.23], [1.27, 3.51, 37.17], [5.01, 2.85, 35.11], [0.04, 4.26, 33.01], [0.0, 1.33, 43.33], [3.79, 0.64, 41.28], [3.79, 2.08, 39.23], [5.04, 1.41, 37.19], [3.79, 0.76, 35.1], [3.78, 2.19, 32.58], [3.79, 3.45, 43.33], [2.53, 2.76, 41.28], [2.53, 4.2, 39.23], [3.79, 3.54, 37.17], [2.57, 2.85, 35.11], [2.49, 4.26, 33.0], [2.53, 1.33, 43.33], [1.26, 0.64, 41.28], [1.27, 2.08, 39.23], [2.54, 1.41, 37.19], [1.27, 0.7, 35.21], [1.26, 2.12, 33.26]], "relaxed_positions_A": [[1.26, 4.25, 7.07], [3.78, 1.92, 7.36], [3.79, 6.57, 7.36], [1.25, 6.8, 7.44], [1.26, 1.68, 7.44], [3.78, 4.24, 7.43], [1.27, 8.49, 8.09], [3.79, 4.24, 9.21], [1.26, 8.49, 9.9], [3.78, 5.91, 9.92], [3.78, 2.59, 9.92], [1.26, 2.42, 9.99], [1.26, 6.07, 9.99], [3.79, 8.49, 10.08], [1.26, 0.0, 12.29], [3.78, 6.06, 12.37], [3.78, 2.43, 12.37], [1.26, 2.6, 12.46], [1.26, 5.89, 12.46], [3.78, 0.0, 12.48], [1.26, 4.25, 13.21], [3.78, 0.0, 14.3], [1.26, 4.25, 15.02], [3.78, 1.64, 15.05], [3.78, 6.85, 15.05], [1.26, 6.68, 15.14], [1.26, 1.82, 15.14], [3.78, 4.25, 15.21], [1.26, 4.25, 17.45], [3.78, 1.82, 17.52], [3.78, 6.68, 17.52], [1.26, 6.85, 17.62], [1.26, 1.64, 17.62], [3.78, 4.25, 17.64], [1.26, 0.0, 18.37], [3.78, 4.25, 19.46], [1.26, 0.0, 20.18], [3.78, 5.89, 20.21], [3.78, 2.6, 20.21], [1.26, 2.43, 20.3], [1.26, 6.06, 20.3], [3.78, 0.0, 20.37], [1.26, 0.0, 22.61], [3.78, 6.06, 22.68], [3.78, 2.43, 22.68], [1.26, 2.6, 22.77], [1.26, 5.89, 22.77], [3.78, 0.0, 22.8], [1.26, 4.25, 23.53], [3.78, 0.0, 24.61], [1.26, 4.25, 25.34], [3.78, 1.64, 25.37], [3.78, 6.85, 25.37], [1.26, 6.68, 25.46], [1.26, 1.82, 25.46], [3.78, 4.25, 25.53], [1.26, 4.26, 27.78], [3.79, 1.85, 27.83], [3.78, 6.67, 27.82], [1.26, 6.8, 27.86], [1.26, 1.72, 27.86], [3.78, 4.26, 28.08], [1.26, 0.01, 28.51], [3.79, 4.26, 29.89], [1.26, 0.01, 30.24], [3.79, 5.95, 30.58], [3.79, 2.57, 30.58], [1.26, 2.32, 30.53], [1.26, 6.2, 30.53], [3.78, 0.01, 30.64], [1.26, 7.64, 43.43], [-0.0, 6.95, 41.38], [0.0, 8.39, 39.33], [1.26, 7.7, 37.27], [5.02, 7.07, 35.21], [0.0, 0.03, 33.22], [0.0, 5.51, 43.43], [3.78, 4.82, 41.38], [3.79, 6.26, 39.33], [5.05, 5.58, 37.24], [3.79, 4.97, 35.08], [3.79, 6.33, 32.63], [3.79, 7.64, 43.43], [2.52, 6.95, 41.38], [2.53, 8.39, 39.33], [3.79, 7.72, 37.27], [2.56, 7.07, 35.21], [2.53, 0.03, 33.22], [2.52, 5.51, 43.43], [1.26, 4.82, 41.38], [1.26, 6.26, 39.33], [2.53, 5.58, 37.24], [1.26, 4.92, 35.19], [1.26, 6.4, 33.29], [1.26, 3.39, 43.43], [-0.0, 2.7, 41.38], [0.0, 4.14, 39.33], [1.26, 3.45, 37.24], [5.01, 2.84, 35.17], [0.04, 4.27, 33.07], [0.0, 1.27, 43.43], [3.78, 0.58, 41.38], [3.79, 2.02, 39.33], [5.04, 1.34, 37.27], [3.79, 0.74, 35.18], [3.79, 2.21, 32.63], [3.79, 3.39, 43.43], [2.52, 2.7, 41.38], [2.53, 4.14, 39.33], [3.79, 3.47, 37.25], [2.57, 2.84, 35.16], [2.49, 4.27, 33.07], [2.52, 1.27, 43.43], [1.26, 0.58, 41.38], [1.26, 2.02, 39.33], [2.53, 1.34, 37.27], [1.26, 0.7, 35.27], [1.26, 2.13, 33.28]], "largest_force_eV_per_A": 0.049}, "notes_on_the_results": {"known_limit": "Against measurements of liquid metals on crystals with a gap, this method's works of separation did worse than predicting no change. They are those of ideal, clean faces, and can be many times the measured ones, above all on diamond, SiC and nitrides. "}, "run_times": ["structure search with the learned potential PET-MAD and D3 (118 atoms): 135 s on 16 vCPUs (Intel Xeon).", "r²SCAN+rVV10 potentials and edges of a bulk crystal in our DFT code (14 atoms): 5 s on 16 vCPUs (AMD EPYC).", "HSE06 band edges of a bulk crystal in our DFT code (14 atoms): 10 s on 16 vCPUs (AMD EPYC).", "r²SCAN+rVV10 relaxation of a slab in our DFT code, 3 runs (48 to 118 atoms): 103 to 663 s each on 16 vCPUs (AMD EPYC, Intel Xeon).", "r²SCAN+rVV10 single point of a slab in our DFT code, 3 runs (48 to 118 atoms): 65 to 340 s each on 16 vCPUs (AMD EPYC, Intel Xeon)."]}